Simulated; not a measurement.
{"property": "local vibrational modes of a defect", "host": "zinc-blende GaP", "formula": "GaP", "defect": "N on a site of P paired with Si on a site of Ga", "symbol": "N_P–Si_Ga", "charge": "0", "space_group_of_the_host": "F-43m", "series": ["Local modes of N on a site of P paired with another defect, in zinc-blende GaP", "Local modes of N_P–Si_Ga in zinc-blende GaP, by charge", "Local modes of N_P–Si_Ga(0) across hosts"], "method": "Every value is calculated by DFT, and not measured, in the plane-wave PAW program VASP 6.6.1, and is in the meta-GGA r²SCAN unless it's under another method's name. The cell has 64 sites, on the lattice of r²SCAN in our DFT code, with a shifted 2×2×2 k-mesh, a cutoff of 500 eV and the PAW files Ga_d_GW, N_GW_new, P_GW and Si. Each run began with a rough one in PBEsol. The form and spin that it starts from were the lowest at this charge in HSE06, in a search of many sites, shapes and spins in our DFT code, on an earlier build, in which this charge is stable for some Fermi levels. That leaves out states whose carrier spreads into the host's bands. Such a search misses a lower form in about 4% of cases. r²SCAN relaxed that start, and moved each light atom (Si#2 and N#1) by ±0.02 Å along three axes. The other force constants began as the perfect supercell's in r²SCAN, with guessed springs for new bonds. Those that a local mode needs were then calculated, by further moves along it, until at least 95% of it lay along calculated moves. That analysis is by our own code. To compare methods, r²SCAN, the screened hybrid HSE06 and the GGAs PBEsol and RPBE were each set to relax the defect in a cell of 64 sites with one k-point, and to move it there along the highest of those modes, up to three (only the highest of a degenerate set), allowing for a small change in their shape. All keep that one lattice. Each method's own would change its values. There is no dispersion term, spin–orbit coupling, temperature or zero-point expansion of the lattice.", "lab_check": "For modes of heavier atoms, r²SCAN passed a check against 45 measured lines in semiconductors, with none in an oxide. It found no mode for one. Its harmonic values of the rest were 2.0% off on average and 9% at worst, and its changes between defects in one host were 8% off, with the right sign in 269 of the 270 that were over 3%. HSE06 was about 2% off, and PBEsol and RPBE 3 to 4% too low. Over both H and heavier atoms, 45 isotope shifts were 4.6% off. Most of the measured lines were read in abstracts, reviews and tables, and no mode in a gap of the host's bands was among them.", "known_error": "No larger cell was tried in this host. In silicon, a cell of this size with this k-mesh mostly gave wavenumbers up to 3% lower than one of 216 sites, and another structure for H beside Pt or Ag. Harder PAW files at 950 eV changed 115 defects' modes by 0.5% on average and 7% at most. Moving every atom changed three defects' by at most 0.2%. A mode near a band's edge can count as local in one cell and not in another, and one can be missed if it's weakly localised, above all in a gap, or if it lies mostly on a displaced neighbour. Under 1,000 cm⁻¹ HSE06's values, which come from its forces, are now and then rough. ", "definitions": "A local mode here lies outside the perfect crystal's phonon bands (over 1% above their top, or in a gap and 2.5% clear of them), and has at least 30% of its kinetic energy on the light atoms and their neighbours. The defect's other atoms may have modes of their own, which are given apart, and only where they were calculated and lie over 2% above the bands. The point group is that of the atoms within about 3 Å of the defect, to 0.05 Å. Modes that it makes degenerate are given as one, at their mean, since the cell's shape and its k-points can split them, and can lower the point group too. Wavenumbers are harmonic unless they're called anharmonic, and are for each element's commonest isotope. Whether a mode shows in infrared absorption or Raman scattering isn't calculated. A light atom's force constants and own wavenumbers are with every other atom held, along its three principal axes, and aren't lines of a spectrum. Its quartiles are those of the wavenumbers among which its kinetic energy along that axis is shared once all atoms move. Inside the host's bands these are rough, since they rest mostly on the perfect crystal's force constants, and are no sharp lines. A small v is a vacancy.", "notes": ["In the search this charge was stable over less than 0.15 eV of Fermi levels in HSE06, so it may not occur in equilibrium."], "structure_in_r²SCAN": {"shape": "One N lies on a 4-fold site of P, with 1 Si at 1.83 Å and 3 Ga at 2.15 Å. One Si lies 0.33 Å from a 4-fold site of Ga, with 1 N at 1.83 Å and 3 P at 2.33 Å. Those two atoms are 1.83 Å apart.", "point_group": "C3v", "atoms_Å": {"N#1": "0.000 0.000 0.000", "Si#2": "-1.059 1.059 1.058", "Ga#3": "1.298 -1.298 1.120", "Ga#4": "-1.121 -1.298 -1.298", "Ga#5": "1.298 1.122 -1.299", "P#6": "-2.506 -0.060 2.506", "P#7": "0.059 2.507 2.506", "P#8": "-2.506 2.507 -0.060"}, "largest_force_left_eV/Å": 0.007}, "electrons_in_r²SCAN": {"net_spin_μB": 1, "moments_in_the_atoms'_spheres_μB": {"N#1": 0.06}, "least_gap_within_one_spin_at_the_k_point_eV": 0.5, "energies_of_other_net_spins_above_it_unrelaxed_with_64_sites_and_one_k_point_eV": {"3 μB": 2.19}}, "top_of_the_host's_phonon_bands_in_r²SCAN": "398 cm⁻¹, from the force constants of a perfect cell of 216 sites. Those lack the long-range field of the longest longitudinal optical waves, which may lie higher, or in a gap. Without that field a gap among the optical bands can also close, and a mode in it then isn't listed.", "local_modes": [{"r²SCAN_wavenumber_cm⁻¹": 557, "degeneracy": 1, "lies": "40% above the host's phonon bands", "motion": "It's shared by N#1 and Si#2.", "shares_of_its_kinetic_energy": {"N#1": 0.65, "Si#2": 0.33}, "moves_for_a_longest_of_1": {"N#1": "0.58 -0.58 -0.58", "Si#2": "-0.29 0.29 0.29"}, "changes_of_bonds_with_those_moves": {"N#1–Si#2": 1.5, "Si#2–P#6": -0.26, "Si#2–P#8": -0.26, "Si#2–P#7": -0.26, "N#1–Ga#3": -0.39, "N#1–Ga#4": -0.39, "N#1–Ga#5": -0.39}, "direction_of_N#1's_move": "0° from a ⟨111⟩ direction", "isotopes_in_r²SCAN": [{"change": "³⁰Si in place of ²⁸Si at Si#2", "wavenumber_cm⁻¹": 551, "shift_cm⁻¹": -6.1}, {"change": "¹⁵N in place of ¹⁴N at N#1", "wavenumber_cm⁻¹": 545, "shift_cm⁻¹": -12.1}], "by_method_with_64_sites_and_one_k_point_cm⁻¹": {"r²SCAN": 554, "HSE06": 565, "PBEsol": 551, "RPBE": 559}, "methods'_range_as_%_of_their_mean": 2.5}, {"r²SCAN_wavenumber_cm⁻¹": 426, "degeneracy": 2, "split_in_this_cell_into_cm⁻¹": [427, 426], "lies": "7% above the host's phonon bands", "motion": "It's shared by N#1 and Si#2.", "shares_of_its_kinetic_energy": {"Si#2": 0.45, "N#1": 0.24, "P#6": 0.08, "P#7": 0.07, "P#8": 0.07}, "isotopes_in_r²SCAN": [{"change": "³⁰Si in place of ²⁸Si at Si#2", "wavenumber_cm⁻¹": 420, "shift_cm⁻¹": -6.2}, {"change": "¹⁵N in place of ¹⁴N at N#1", "wavenumber_cm⁻¹": 423, "shift_cm⁻¹": -3.1}], "by_method_with_64_sites_and_one_k_point_cm⁻¹": {"r²SCAN": 426, "HSE06": 435, "PBEsol": 418, "RPBE": 425}, "methods'_range_as_%_of_their_mean": 4.0}], "light_atoms_in_r²SCAN": [{"atom": "Si#2", "neighbours_Å": {"N#1": 1.834, "P#6": 2.332, "P#8": 2.332, "P#7": 2.332}, "principal_axes": [{"axis": "-0.58 0.58 0.58", "force_constant_eV/Å²": 15.2, "own_wavenumber_cm⁻¹": 385, "quartiles_cm⁻¹": [240, 330, 560]}, {"axis": "-0.44 -0.81 0.38", "force_constant_eV/Å²": 11.7, "own_wavenumber_cm⁻¹": 337, "quartiles_cm⁻¹": [230, 370, 430]}, {"axis": "0.69 -0.03 0.72", "force_constant_eV/Å²": 11.7, "own_wavenumber_cm⁻¹": 337, "quartiles_cm⁻¹": [230, 370, 430]}]}, {"atom": "N#1", "neighbours_Å": {"Si#2": 1.834, "Ga#3": 2.15, "Ga#4": 2.151, "Ga#5": 2.152}, "principal_axes": [{"axis": "-0.58 0.58 0.57", "force_constant_eV/Å²": 11.9, "own_wavenumber_cm⁻¹": 481, "quartiles_cm⁻¹": [360, 560, 560]}, {"axis": "0.54 -0.26 0.80", "force_constant_eV/Å²": 6.79, "own_wavenumber_cm⁻¹": 363, "quartiles_cm⁻¹": [340, 370, 400]}, {"axis": "0.62 0.77 -0.16", "force_constant_eV/Å²": 6.75, "own_wavenumber_cm⁻¹": 362, "quartiles_cm⁻¹": [330, 370, 390]}]}], "bonds_by_method_with_64_sites_and_one_k_point_Å": {"N#1–Si#2": {"r²SCAN": 1.837, "HSE06": 1.834, "PBEsol": 1.847, "RPBE": 1.841}}, "host_crystal": {"primitive_cell_Å": ["2.7260 -2.7260 0.0000", "-2.7260 0.0000 -2.7260", "2.7260 2.7260 0.0000"], "supercell_matrices": {"64 sites": [[-2, -4, -2], [-2, 0, 2], [-2, 0, -2]]}}, "run_times": ["r²SCAN relaxation, force constants and local modes, in VASP, in the small cell, on a 2×2×2 k-mesh (64 atoms): 11,312 s on 32 vCPUs (AMD EPYC).", "r²SCAN relaxation and displacements, in VASP, in the small cell (64 atoms): 1,682 s on 16 vCPUs (Intel Xeon).", "HSE06 relaxation and displacements, in VASP, in the small cell (64 atoms): 2,711 s on 32 vCPUs (Intel Xeon).", "PBEsol relaxation and displacements, in VASP, in the small cell (64 atoms): 826 s on 16 vCPUs (AMD EPYC).", "RPBE relaxation and displacements, in VASP, in the small cell (64 atoms): 735 s on 16 vCPUs (AMD EPYC).", "r²SCAN single point at another spin, in VASP, in the small cell (64 atoms): 260 s on 16 vCPUs (AMD EPYC)."]}